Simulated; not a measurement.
{"title": "Diffusion of Cd through Ti₅Si₃, as an interstitial", "series": ["Cd in silicides, between the sites", "Guests in Ti₅Si₃, between the sites"], "method": "Plane-wave PAW DFT in our DFT code, in a neutral periodic cell of the ideal crystal, of fixed size, at 0 K, with no zero-point energy or spin–orbit coupling. The learned potential PET-OMat-S 1.0 proposed starting structures, and gives none of the values. r²SCAN relaxed them with quicker settings: a 2×2×2 k-mesh, a smearing of 0.2 eV, coarser grids, larger cores for a host's late metals, and plane waves that fade out around 390 eV. r²SCAN's energies are single points at those structures, on a 5×5×5 mesh (interpolated from a coarser one) with that cutoff at 390 eV and a search for lower electronic and magnetic states, and are extrapolated from a smearing of 0.1 eV to none. PBEsol, RPBE and optB86b-vdW gave single points on the coarse mesh, with spin only where r²SCAN has moments and with those structures stretched to each one's own lattice, and take r²SCAN's correction for the mesh.", "search": "The potential found 29 forms and tried 67 paths between them. r²SCAN then made 16 relaxations, screened the saddles that could matter by single points, and made 3 climbing-image elastic bands, from bent starts. No saddle's vibrations were calculated. The search lets the guest push out a host atom that stays near, but adds no other defect to the ideal crystal. This is diffusion through the perfect lattice, while in a real film grain boundaries are often much faster.", "definitions": "The migration barrier is the highest saddle of the lowest path found on which the guest can travel without end, over the defect's lowest form. The highest saddle over the guest's own element is the solution energy plus the barrier. The guest comes from hexagonal close-packed Cd. A relaxation volume is by how much the defect would swell the crystal at a fixed shape (which the bulk modulus also assumes), and directions are on the conventional cell's three axes.", "known_errors": "Interstitials' barriers in compounds haven't been checked against measurements. In tests, a final mesh 1.6 times as dense moved 9 barriers by 0.01 eV on average (0.4% of their size, and 0.03 eV at most), and 21 vacancies' formation energies by 0.03 eV on average (1.4% of their size, and 0.13 eV at most). Cells of twice the size moved 14 barriers by 0.09 eV on average (3.0% of their size, and 0.39 eV at most), and 12 vacancies' formation energies by 0.07 eV on average (2.3% of their size, and 0.29 eV at most). VASP in our DFT code's place moved 7 barriers by 0.01 eV on average (0.3% of their size, and 0.02 eV at most), and 4 vacancies' formation energies by 0.01 eV on average (0.3% of their size, and 0.02 eV at most). The search can miss a lower path or form. Of 53 routes that a test searched again, twice as hard and with other potentials, 4 ended with a saddle or a resting form over 0.1 eV lower, and 2 with one that much higher, by up to 23% of the barrier. ", "doubts": ["Some of these results are doubtful; see the notes after them."], "host": {"name": "Ti₅Si₃", "structure": "Mn₅Si₃ type", "space_group": "P6_3/mcm (193)", "r²SCAN lattice constants, Å": [7.444, 7.444, 5.113], "r²SCAN bulk modulus, GPa": 148, "supercell": "144 sites, at least 12.89 Å from their images", "formation energy, eV per atom": {"r²SCAN": -0.81, "PBEsol": -0.84, "RPBE": -0.75, "optB86b-vdW": -0.78}, "r²SCAN chemical potentials, in eV from the pure elements'": {"Ti-rich": {"Ti": 0.0, "Si": -2.17}, "Si-rich": {"Ti": -1.3, "Si": 0.0}}}, "values": {"migration barrier, eV": {"r²SCAN": 1.2, "PBEsol": 1.24, "RPBE": 1.33, "optB86b-vdW": 1.24}, "solution energy, eV": {"r²SCAN": 2.52, "PBEsol": 2.27, "RPBE": 2.43, "optB86b-vdW": 2.23}, "highest saddle over the guest's own element, eV": {"r²SCAN": 3.72, "PBEsol": 3.51, "RPBE": 3.76, "optB86b-vdW": 3.47}, "directions": "That barrier is for travel along [0 0 1] or any equivalent.", "migration barrier in all three dimensions (an upper bound), eV": {"r²SCAN": 4.22, "PBEsol": 4.24, "RPBE": 4.06, "optB86b-vdW": 4.22}, "with the guest never resting on a host atom's site": {"lowest such form over the lowest of all, eV": {"r²SCAN": 0.5, "PBEsol": 0.53, "RPBE": 0.53, "optB86b-vdW": 0.5}, "migration barrier from that form, eV": {"r²SCAN": 0.71, "PBEsol": 0.72, "RPBE": 0.8, "optB86b-vdW": 0.74}}, "agreement": "r²SCAN, PBEsol, RPBE and optB86b-vdW put the migration barrier from 1.20 to 1.33 eV, a spread of 11% of r²SCAN's value."}, "rates": {"about": "Each is log₁₀ of a rate in s⁻¹, as ν exp(−E/kT) with that functional's energy. ν is 2.2 THz, the frequency in a sine-shaped well of the limiting hop's r²SCAN height, length and mass. That leaves out the entropy and the number of equivalent hops, which can add two or more decades, and an error of 0.1 eV is 0.75 decades at 400 °C.", "one interstitial's passages over the highest saddle": {"100 °C": {"r²SCAN": -3.9, "PBEsol": -4.4, "RPBE": -5.6, "optB86b-vdW": -4.5}, "400 °C": {"r²SCAN": 3.3, "PBEsol": 3.1, "RPBE": 2.4, "optB86b-vdW": 3.0}, "800 °C": {"r²SCAN": 6.7, "PBEsol": 6.5, "RPBE": 6.1, "optB86b-vdW": 6.5}}}, "the lowest form, in r²SCAN": {"form": "The guest is on a site of Si, 0.08 Å from its centre. An atom of Si (3.0 Å from the guest) lies off the sites, 2.41 Å from an atom of Ti.", "guest's nearest atoms' distances, Å": {"Ti": [2.69, 2.69, 2.73, 2.73, 2.74, 2.74, 2.81, 2.91, 2.92], "Si": [2.97, 3.01, 3.08]}, "guest's moment, μB": 0.0, "relaxation volume, Å³": 21.2, "atoms around the guest (x y z from it, Å)": "Ti 1.98 1.81 0.19; Ti 1.98 -1.81 0.19; Ti -0.91 -2.25 -1.26; Ti -0.91 2.25 -1.26; Ti -0.87 2.21 1.36; Ti -0.87 -2.21 1.36; Ti -2.81 0.00 0.06; Ti 1.03 0.00 2.72; Ti 0.93 0.00 -2.77; Si -1.68 0.00 -2.45; Si 2.76 0.00 -1.20; Si -1.66 0.00 2.59"}, "the highest saddle, in r²SCAN": {"on a hop in which": "the guest moves 2.56 Å", "guest's nearest atoms' distances, Å": {"Ti": [2.36, 2.36, 2.36], "Si": [2.89, 2.89, 2.9]}, "guest's moment, μB": 0.0, "relaxation volume, Å³": 22.9, "atoms around the guest (x y z from it, Å)": "Ti 2.36 -0.01 0.00; Ti -1.18 2.04 0.00; Ti -1.18 -2.05 0.00; Si 1.45 2.50 0.00; Si -2.89 0.00 0.00; Si 1.45 -2.51 0.00; Ti 0.94 1.62 -2.55; Ti 0.94 1.62 2.55; Ti -1.88 0.00 2.55; Ti -1.88 0.00 -2.55; Ti 0.94 -1.63 -2.55; Ti 0.94 -1.63 2.55"}, "path": {"about": "Energies here are r²SCAN's with the quicker settings, over form A, which is the lowest with the final ones. These hops can be repeated without end, and each round advances the guest by 2.56 Å along [0 0 1] on average.", "forms": {"A": {"energy, eV": 0.0, "form": "The guest is on a site of Si, 0.08 Å from its centre. An atom of Si (3.0 Å from the guest) lies off the sites, 2.41 Å from an atom of Ti."}, "B": {"energy, eV": 0.46, "form": "The guest lies off the sites, 2.26 Å from the nearest."}}, "hops": [{"from": "B", "to": "B", "in which": "the guest moves 2.56 Å", "top, eV": 1.2}]}, "notes_on_the_results": {"doubts": ["The final run for another saddle fell 0.13 eV into another electronic or magnetic state, and the atoms weren't relaxed again."]}, "run_times": ["r²SCAN relaxation of the perfect supercell, in our DFT code (144 atoms): 132 s on 16 vCPUs (AMD EPYC).", "r²SCAN single points at the full cutoff, on the fine mesh with a search for lower electronic states, and on the coarse mesh, in our DFT code (144 atoms): 1,320 s on 32 vCPUs (AMD EPYC).", "single points in PBEsol, RPBE, optB86b-vdW, in our DFT code (144 atoms): 230 s on 8 vCPUs (AMD EPYC).", "relaxations of a reference crystal or molecule in each functional, in our DFT code, 8 runs (2 to 16 atoms): 5 to 34 s each on 8 vCPUs (AMD EPYC, AMD EPYC 9755, Intel Xeon 6975P-C).", "a search for forms and paths with the learned potential PET-OMat-S 1.0, which only proposes structures (145 atoms): 1,490 s on 8 vCPUs (Intel Xeon).", "a stretch of the search for the lowest path, which is many r²SCAN relaxations and elastic bands, in our DFT code (145 atoms): 179 s on one H100.", "r²SCAN single points at the full cutoff, on the fine mesh with a search for lower electronic states, and on the coarse mesh, in our DFT code, 4 runs (145 atoms): 96 to 146 s each on one H100.", "single points in PBEsol, RPBE, optB86b-vdW, in our DFT code (145 atoms): 74 s on one H100."]}